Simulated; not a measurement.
{"material": "Fm-3m NbN(100) on I4/mmm K₂MgH₄(001)", "family": "metals on semiconductors and insulators", "design": {"substrate": "K2MgH4", "film": "NbN", "fit": 1}, "method": "One abrupt interface between two stoichiometric slabs in vacuum, at 0 K, with the film strained to the substrate. Indices are on the axes of each space group's standard setting. Each crystal was relaxed beforehand in r²SCAN+rVV10 in VASP. The learned potential PET-MAD ranked its faces and endings, and with D3 chose the arrangement, and but for magnetic metals and some other magnets set the film's thinning and inner displacements and each slab's far face, which DFT holds as they are. r²SCAN+rVV10 in our DFT code (PAW, 480 eV, dipole correction) relaxed up to 6 Å on each side of the interface, and the same atoms of each slab alone, for up to three pairs of endings. The values are those of the pair with the highest work of separation less the cost of its two cuts, which is the potential's less what the bare slabs gain in DFT. Band edges are those of the unstrained bulk crystals in HSE06, plus any spin–orbit shift from r²SCAN in VASP, lined up by the atoms' potentials in each slab's middle, and followed to the interface along any field there.", "check_against_measurements": {"summary": "The barriers were compared with published measurements on 249 pairs, whatever face was measured and with a pair's two barriers related by its measured gap, and were 0.45 eV off for electrons and 0.53 for holes (root mean square), with the largest misses on wide gaps. Their differences between two substrates under one metal beat predicting none, though for electrons only narrowly without the gaps of over 5 eV, but those between two metals on one substrate didn't: they were 0.44 eV off against 0.38, though 70% of those measured at 0.2 eV or more had the right sign. The works were compared with those of 62 pairs, mostly from liquid drops on ceramics or glass and then raised by 28% (the median by which the solid metals' calculated surface energies exceed their liquids' measured surface tensions), and were 0.76 J/m² too high on average, most of all on nitrides, SiC and diamond, and their differences were worse than predicting none (1.04 against 0.54 J/m²). The dipole is unchecked. Where two metals' barriers were calculated to differ by 0.65 eV or more, the measured difference was typically a third of that, so a ranking of metals is the calculation's, and may not hold in real contacts. The 25 electron barriers that were calculated at 0.6 eV or less, with 1.5 eV or more for holes, were 0.5 eV too low on average. About a fifth of the library was added after this comparison: most of its magnets, ordered alloys and semimetals, every crystal of over 24 atoms, and those with Pr, Nd or a noble gas. Eleven electron barriers with those metals, seven of them Cr's, were then 0.77 eV off, or 0.43 without Cr on BN, which was 2.2 eV too low. Three more were stopped unfinished.", "properties": {"electron barrier": {"bar": "missed, with an error in a change of substrate of 0.63 eV, against a bar of 0.40 and 1.31 for predicting no change", "least_change_taken_as_resolved": "0.65 eV"}, "hole barrier": {"bar": "missed, with an error in a change of substrate of 0.80 eV, against a bar of 0.40 and 1.71 for predicting no change", "least_change_taken_as_resolved": "0.8 eV"}}, "failed": {"a barrier's change between two metals on one substrate": "an error of 0.44 eV, against a bar of 0.40 and 0.38 for predicting no change", "work of separation": "an error in a change of 1.04 J/m², against a bar of 0.45 and 0.54 for predicting no change"}}, "known_limit": "Against measurements of liquid metals on crystals with a gap, this method's works of separation did worse than predicting no change. They are those of ideal, clean faces, and can be many times the measured ones, above all on diamond, SiC and nitrides. Our DFT code often warns that a k-mesh, which is shifted off Γ, lacks the crystal's symmetry. For 107 bulk crystals with that warning, the HSE06 gaps were within 0.1 eV of VASP's. Its effect on the slabs is untested.", "warnings": ["Nothing tests how far the two crystals would react in time, or whether this interface could be grown. Other faces, endings or oxygen contents can give very different values."], "caution": "Some of these results are doubtful; see the notes after them.", "substrate": {"formula": "K2MgH4", "space_group": "I4/mmm", "lattice_lengths_A": [3.986, 3.986, 13.451], "face": "(001)", "cells_in_the_ending": 1, "outer_planes_before_relaxing": "KH, MgH₂ at 2.0 Å", "on_the_relaxed_bare_face": "each element's outermost atom lies at a depth of 0.0 Å for H, 0.0 Å for K and 2.0 Å for Mg", "hse06_gap_eV": 4.6, "r2scan_rvv10_gap_without_spin_orbit_coupling_eV": 4.06, "spin_orbit_coupling_included": false, "bare_ionisation_energy_eV": 4.19, "bare_electron_affinity_eV": -0.42}, "film": {"formula": "NbN", "space_group": "Fm-3m", "lattice_lengths_A": [4.404, 4.404, 4.404], "face": "(100)", "cells_in_the_ending": 1, "outer_planes_before_relaxing": "NbN, NbN at 2.2 Å", "on_the_relaxed_bare_face": "each element's outermost atom lies at a depth of 0.0 Å for N and 0.3 Å for Nb", "note": "The lattice lengths are the unstrained crystal's, and the bare levels the strained film's.", "bare_work_function_eV": 3.03}, "fit": "8 cells of NbN(100) on 5 of K₂MgH₄(001), with [010] along [2-10], in 79.4 Å² and 201 atoms; the film is strained by +1.2% and +1.2% in the plane and −0.1% along its normal", "values": {"electron_barrier_eV": 1.13, "hole_barrier_eV": 3.47, "work_of_separation_J_per_m2": 0.48, "shortest_distance_across_A": 2.01, "interface_dipole_eV": 2.31}, "standard_errors": {}, "definitions": {"electron_barrier_eV": "The substrate's conduction edge less the Fermi level.", "hole_barrier_eV": "The Fermi level less the substrate's valence edge.", "work_of_separation_J_per_m2": "The energy to part the interface into two relaxed slabs, with the film still strained.", "shortest_distance_across_A": "The shortest distance between an atom of the substrate and one of the film.", "interface_dipole_eV": "How far joining raises the film's levels against the substrate's, from where a common vacuum level puts them."}, "search": ["the learned potential PET-MAD, with D3's dispersion, relaxed 32 placings, and has a work of separation of 0.47 J/m² for this one", "K₂MgH₄ ends, before relaxing and in one cell of its face, in KH, MgH₂ at 2.0 Å", "NbN ends, before relaxing and in one cell of its face, in NbN, NbN at 2.2 Å"], "other_endings": [], "bonding": "shortest distance across 2.01 Å (Nb–H, the film's atom first); contacts within 1.17 times their covalent radii and 0.7 Å of both atoms' shortest: Nb–H 2.5 per nm² at 2.01–2.03 Å, N–K 5.0 per nm² at 2.89–3.15 Å, Nb–K 7.6 per nm² at 3.25–3.80 Å", "structure": {"cell_A": [[3.986, 7.972, 0.0], [-7.972, 3.986, 0.0], [0.0, 0.0, 44.8]], "symbols": "H K Mg H H K H H K Mg H H K H H K Mg H H K H H K Mg H H K H H K Mg H H K H H K Mg H H K H H K Mg H H K H H K Mg H H K H H K Mg H H K H H K Mg H H K H H K Mg H H K H H K Mg H H K H H K Mg H H K H H K Mg H H K H H K Mg H H K H Nb N Nb N Nb N Nb N Nb N Nb N Nb N Nb N Nb N Nb N Nb N Nb N Nb N Nb N Nb N Nb N Nb N Nb N Nb N Nb N Nb N Nb N Nb N Nb N Nb N Nb N Nb N Nb N Nb N Nb N Nb N Nb N Nb N Nb N Nb N Nb N Nb N Nb N Nb N Nb N Nb N Nb N Nb N Nb N Nb N Nb N Nb N Nb N", "substrate_atoms": 105, "positions_from_the_learned_potential_A": [[-3.99, 3.98, 6.71], [-2.0, 5.97, 6.75], [-3.99, 3.99, 8.69], [-2.0, 3.99, 8.7], [-3.98, 5.98, 8.71], [-2.0, 5.98, 10.62], [-3.99, 3.98, 10.69], [-1.99, 5.98, 13.39], [-3.99, 3.99, 13.44], [-1.99, 5.98, 15.39], [-3.99, 5.98, 15.39], [-1.99, 3.99, 15.39], [-3.99, 3.99, 17.34], [-1.99, 5.98, 17.39], [-4.03, 4.01, 20.01], [-1.95, 6.03, 20.14], [-4.01, 4.02, 21.87], [-2.08, 4.02, 22.12], [-4.01, 5.93, 22.12], [-2.02, 6.08, 24.05], [0.08, 8.1, 24.06], [-3.99, 7.97, 6.71], [-2.0, 9.96, 6.75], [-3.99, 7.97, 8.69], [-2.0, 7.98, 8.7], [-3.98, 9.97, 8.71], [-2.0, 9.96, 10.62], [-3.99, 7.97, 10.69], [-1.99, 9.97, 13.39], [-3.99, 7.97, 13.44], [-1.99, 9.97, 15.39], [-3.99, 9.97, 15.39], [-1.99, 7.97, 15.39], [-3.99, 7.97, 17.34], [-1.99, 9.97, 17.39], [-3.98, 7.98, 20.14], [-1.99, 9.91, 20.11], [-3.98, 7.98, 22.12], [-1.97, 7.99, 22.08], [-3.96, 10.04, 22.11], [-1.9, 9.96, 24.11], [-4.21, 4.15, 25.04], [3.98, 7.97, 6.71], [-5.98, 5.97, 6.75], [3.98, 7.97, 8.69], [-5.98, 3.99, 8.7], [0.0, 1.99, 8.71], [-5.99, 5.98, 10.62], [3.98, 7.97, 10.69], [-5.98, 5.98, 13.39], [-7.97, 3.99, 13.44], [-5.98, 5.98, 15.39], [0.0, 1.99, 15.39], [-5.98, 3.99, 15.39], [-7.97, 3.99, 17.34], [-5.98, 5.98, 17.39], [-7.94, 4.0, 20.02], [-5.99, 6.07, 20.1], [-7.96, 3.99, 21.88], [-5.98, 4.01, 22.15], [0.0, 1.93, 22.15], [-6.04, 5.91, 24.1], [-3.97, 7.96, 24.04], [-0.01, 3.98, 6.71], [1.99, 5.97, 6.75], [-0.0, 3.99, 8.69], [1.99, 3.99, 8.7], [0.0, 5.98, 8.71], [1.99, 5.98, 10.62], [-0.0, 3.98, 10.69], [1.99, 5.98, 13.39], [0.0, 3.99, 13.44], [1.99, 5.98, 15.39], [0.0, 5.98, 15.39], [-5.98, 7.97, 15.39], [0.0, 3.99, 17.34], [1.99, 5.98, 17.39], [-0.04, 3.97, 20.16], [1.96, 5.96, 20.14], [-0.01, 4.0, 22.14], [1.99, 3.99, 22.08], [0.02, 6.01, 22.1], [2.08, 5.94, 24.03], [-3.68, 11.47, 25.11], [-0.01, 7.97, 6.71], [-2.0, 1.99, 6.75], [-0.0, 7.97, 8.69], [1.99, 7.98, 8.7], [-3.98, 1.99, 8.71], [-2.0, 1.99, 10.62], [-0.0, 7.97, 10.69], [-1.99, 1.99, 13.39], [0.0, 7.97, 13.44], [-1.99, 1.99, 15.39], [-3.99, 1.99, 15.39], [1.99, 7.97, 15.39], [0.0, 7.97, 17.34], [-1.99, 1.99, 17.39], [0.05, 8.02, 20.15], [-1.99, 2.01, 20.12], [0.04, 8.0, 22.13], [2.08, 8.0, 22.14], [-3.99, 2.1, 22.11], [-2.1, 2.14, 24.13], [-0.08, 3.96, 24.04], [-3.46, 6.24, 37.82], [-5.45, 7.24, 38.09], [-5.46, 7.24, 35.9], [-3.47, 6.24, 35.73], [-3.47, 6.24, 33.57], [-5.46, 7.23, 33.57], [-5.5, 7.41, 31.4], [-3.5, 6.42, 31.39], [-3.41, 6.08, 29.16], [-5.39, 7.09, 29.23], [-5.51, 7.27, 27.21], [-3.47, 6.25, 26.89], [-1.47, 10.23, 37.82], [-3.46, 11.22, 38.09], [-3.47, 11.22, 35.9], [-1.47, 10.23, 35.73], [-1.48, 10.22, 33.57], [-3.47, 11.22, 33.57], [-3.52, 11.41, 31.4], [-1.52, 10.42, 31.4], [-1.41, 10.11, 29.18], [-3.4, 11.08, 29.22], [-3.56, 11.42, 27.04], [-1.49, 10.18, 26.97], [-2.46, 3.25, 37.82], [-4.46, 4.25, 38.09], [-4.46, 4.25, 35.9], [-2.47, 3.25, 35.73], [-2.47, 3.25, 33.57], [-4.47, 4.24, 33.57], [-4.29, 4.3, 31.4], [-2.43, 3.04, 31.4], [-2.55, 3.37, 29.19], [-4.61, 4.2, 29.19], [-4.24, 4.25, 27.02], [-2.41, 3.19, 26.95], [0.52, 4.25, 37.82], [-1.47, 5.24, 38.09], [-1.47, 5.24, 35.9], [0.52, 4.25, 35.73], [0.52, 4.24, 33.57], [-1.48, 5.24, 33.57], [-1.67, 5.16, 31.42], [0.34, 4.15, 31.42], [0.68, 4.26, 29.25], [-1.32, 5.26, 29.26], [-1.49, 5.24, 27.23], [0.52, 4.26, 27.0], [-0.47, 7.24, 37.82], [-2.46, 8.23, 38.09], [-2.47, 8.23, 35.9], [-0.48, 7.24, 35.73], [-0.48, 7.23, 33.57], [-2.47, 8.23, 33.57], [-2.29, 8.31, 31.41], [-0.44, 7.04, 31.41], [-0.56, 7.38, 29.21], [-2.63, 8.21, 29.23], [-2.51, 8.18, 27.2], [-0.52, 7.16, 26.94], [2.52, 8.23, 37.82], [0.53, 9.23, 38.09], [0.52, 9.23, 35.9], [2.51, 8.23, 35.73], [2.51, 8.23, 33.57], [0.52, 9.23, 33.57], [0.33, 9.17, 31.4], [2.33, 8.15, 31.39], [2.67, 8.24, 29.17], [0.67, 9.27, 29.21], [0.38, 9.05, 27.17], [2.42, 8.25, 26.93], [-6.45, 5.24, 37.82], [-0.47, 2.25, 38.09], [-0.48, 2.25, 35.9], [-6.46, 5.24, 35.73], [-6.46, 5.24, 33.57], [-0.48, 2.25, 33.57], [-0.41, 2.05, 31.42], [-6.27, 5.32, 31.39], [-6.59, 5.18, 29.16], [-0.53, 2.37, 29.24], [-0.46, 2.25, 27.21], [-6.42, 5.29, 26.92], [-4.46, 9.23, 37.82], [1.52, 6.24, 38.09], [1.52, 6.24, 35.9], [-4.46, 9.23, 35.73], [-4.47, 9.23, 33.57], [1.51, 6.24, 33.57], [1.57, 6.05, 31.42], [-4.28, 9.31, 31.41], [-4.6, 9.21, 29.21], [1.43, 6.37, 29.26], [1.55, 6.19, 27.25], [-4.48, 9.24, 26.97]], "relaxed_positions_A": [[-3.99, 3.98, 6.71], [-2.0, 5.97, 6.75], [-3.99, 3.99, 8.69], [-2.0, 3.99, 8.7], [-3.98, 5.98, 8.71], [-2.0, 5.98, 10.62], [-3.99, 3.98, 10.69], [-1.99, 5.98, 13.39], [-3.99, 3.99, 13.44], [-1.99, 5.98, 15.39], [-3.99, 5.98, 15.39], [-1.99, 3.99, 15.39], [-3.99, 3.99, 17.34], [-1.99, 5.98, 17.39], [-4.02, 3.99, 20.03], [-1.95, 6.01, 20.2], [-4.0, 4.0, 21.94], [-2.06, 4.0, 22.15], [-4.01, 5.92, 22.14], [-2.0, 6.08, 24.2], [0.09, 8.06, 24.06], [-3.99, 7.97, 6.71], [-2.0, 9.96, 6.75], [-3.99, 7.97, 8.69], [-2.0, 7.98, 8.7], [-3.98, 9.97, 8.71], [-2.0, 9.96, 10.62], [-3.99, 7.97, 10.69], [-1.99, 9.97, 13.39], [-3.99, 7.97, 13.44], [-1.99, 9.97, 15.39], [-3.99, 9.97, 15.39], [-1.99, 7.97, 15.39], [-3.99, 7.97, 17.34], [-1.99, 9.97, 17.39], [-3.97, 7.97, 20.13], [-1.97, 9.9, 20.18], [-3.97, 7.97, 22.15], [-1.96, 7.97, 22.08], [-3.95, 10.02, 22.13], [-1.89, 9.92, 24.28], [-4.26, 4.13, 25.13], [3.98, 7.97, 6.71], [-5.98, 5.97, 6.75], [3.98, 7.97, 8.69], [-5.98, 3.99, 8.7], [0.0, 1.99, 8.71], [-5.99, 5.98, 10.62], [3.98, 7.97, 10.69], [-5.98, 5.98, 13.39], [-7.97, 3.99, 13.44], [-5.98, 5.98, 15.39], [0.0, 1.99, 15.39], [-5.98, 3.99, 15.39], [-7.97, 3.99, 17.34], [-5.98, 5.98, 17.39], [-7.92, 3.98, 20.03], [-5.98, 6.04, 20.17], [-7.94, 3.97, 21.94], [-5.97, 3.98, 22.21], [0.02, 1.91, 22.17], [-6.04, 5.92, 24.26], [-3.96, 7.95, 24.03], [-0.01, 3.98, 6.71], [1.99, 5.97, 6.75], [-0.0, 3.99, 8.69], [1.99, 3.99, 8.7], [0.0, 5.98, 8.71], [1.99, 5.98, 10.62], [-0.0, 3.98, 10.69], [1.99, 5.98, 13.39], [0.0, 3.99, 13.44], [1.99, 5.98, 15.39], [0.0, 5.98, 15.39], [-5.98, 7.97, 15.39], [0.0, 3.99, 17.34], [1.99, 5.98, 17.39], [-0.04, 3.95, 20.15], [1.98, 5.96, 20.2], [0.01, 4.0, 22.17], [2.01, 3.99, 22.06], [0.03, 5.99, 22.08], [2.1, 5.92, 24.21], [-3.69, 11.51, 25.17], [-0.01, 7.97, 6.71], [-2.0, 1.99, 6.75], [-0.0, 7.97, 8.69], [1.99, 7.98, 8.7], [-3.98, 1.99, 8.71], [-2.0, 1.99, 10.62], [-0.0, 7.97, 10.69], [-1.99, 1.99, 13.39], [0.0, 7.97, 13.44], [-1.99, 1.99, 15.39], [-3.99, 1.99, 15.39], [1.99, 7.97, 15.39], [0.0, 7.97, 17.34], [-1.99, 1.99, 17.39], [0.07, 8.02, 20.15], [-1.98, 2.0, 20.2], [0.04, 7.97, 22.17], [2.09, 7.97, 22.16], [-3.98, 2.08, 22.16], [-2.06, 2.1, 24.27], [-0.04, 3.96, 24.03], [-3.52, 6.2, 37.93], [-5.51, 7.2, 38.2], [-5.51, 7.2, 36.01], [-3.52, 6.21, 35.84], [-3.53, 6.2, 33.68], [-5.52, 7.2, 33.68], [-5.53, 7.42, 31.54], [-3.53, 6.4, 31.48], [-3.5, 6.07, 29.29], [-5.47, 7.06, 29.39], [-5.56, 7.27, 27.36], [-3.52, 6.24, 26.96], [-1.52, 10.19, 37.93], [-3.51, 11.19, 38.2], [-3.52, 11.19, 36.01], [-1.53, 10.19, 35.84], [-1.53, 10.19, 33.68], [-3.53, 11.19, 33.68], [-3.55, 11.41, 31.55], [-1.56, 10.4, 31.54], [-1.5, 10.08, 29.37], [-3.49, 11.06, 29.37], [-3.61, 11.4, 27.18], [-1.54, 10.17, 27.14], [-2.52, 3.21, 37.93], [-4.51, 4.21, 38.2], [-4.52, 4.21, 36.01], [-2.52, 3.22, 35.84], [-2.53, 3.21, 33.68], [-4.52, 4.21, 33.68], [-4.34, 4.32, 31.55], [-2.47, 3.06, 31.51], [-2.57, 3.36, 29.32], [-4.64, 4.16, 29.34], [-4.34, 4.27, 27.16], [-2.49, 3.18, 27.05], [0.47, 4.21, 37.93], [-1.52, 5.21, 38.2], [-1.53, 5.21, 36.01], [0.46, 4.21, 35.84], [0.46, 4.21, 33.68], [-1.53, 5.21, 33.68], [-1.71, 5.15, 31.54], [0.32, 4.15, 31.52], [0.59, 4.25, 29.35], [-1.39, 5.28, 29.4], [-1.52, 5.25, 27.38], [0.47, 4.25, 27.03], [-0.53, 7.2, 37.93], [-2.52, 8.2, 38.2], [-2.52, 8.2, 36.01], [-0.53, 7.2, 35.84], [-0.54, 7.2, 33.68], [-2.53, 8.2, 33.68], [-2.35, 8.31, 31.52], [-0.49, 7.07, 31.5], [-0.57, 7.34, 29.31], [-2.65, 8.15, 29.37], [-2.57, 8.15, 27.34], [-0.57, 7.16, 26.96], [2.46, 8.2, 37.93], [0.47, 9.2, 38.2], [0.47, 9.19, 36.01], [2.46, 8.2, 35.84], [2.45, 8.2, 33.68], [0.46, 9.19, 33.68], [0.3, 9.17, 31.52], [2.31, 8.15, 31.49], [2.59, 8.24, 29.29], [0.6, 9.28, 29.36], [0.4, 9.06, 27.33], [2.37, 8.24, 26.98], [-6.51, 5.21, 37.93], [-0.52, 2.22, 38.2], [-0.53, 2.22, 36.01], [-6.51, 5.21, 35.84], [-6.51, 5.21, 33.68], [-0.54, 2.22, 33.68], [-0.45, 2.03, 31.54], [-6.33, 5.3, 31.49], [-6.6, 5.14, 29.29], [-0.56, 2.35, 29.38], [-0.54, 2.27, 27.36], [-6.47, 5.28, 27.04], [-4.51, 9.19, 37.93], [1.47, 6.21, 38.2], [1.46, 6.2, 36.01], [-4.52, 9.2, 35.84], [-4.52, 9.19, 33.68], [1.46, 6.2, 33.68], [1.52, 6.03, 31.55], [-4.34, 9.31, 31.53], [-4.63, 9.17, 29.36], [1.43, 6.35, 29.4], [1.45, 6.19, 27.39], [-4.54, 9.24, 27.07]], "largest_force_eV_per_A": 0.058}, "notes_on_the_results": {"warnings": ["The crystals have begun to react or mix, and the values include that. These atoms have lost at least half of their shortest bonds to their own crystal, and are bonded to the other: 2 H of K₂MgH₄ (from Mg to Nb)."]}, "run_times": ["structure search with the learned potential PET-MAD and D3 (201 atoms): 1,172 s on 16 vCPUs (AMD EPYC).", "r²SCAN+rVV10 potentials and edges of a bulk crystal in our DFT code (7 atoms): 5 s on 16 vCPUs (AMD EPYC).", "HSE06 band edges of a bulk crystal in our DFT code (7 atoms): 7 s on 16 vCPUs (AMD EPYC).", "r²SCAN+rVV10 relaxation of a slab in our DFT code (201 atoms): 1,439 s on 16 vCPUs (AMD EPYC).", "r²SCAN+rVV10 single point of a slab in our DFT code, 3 runs (96 to 201 atoms): 62 to 355 s each on 16 vCPUs (AMD EPYC, Intel Xeon).", "r²SCAN+rVV10 relaxation of a slab in our DFT code, 2 runs (96 to 105 atoms): 38 to 89 s each on 16 vCPUs (AMD EPYC)."]}